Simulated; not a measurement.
{"series": "Single impacts of Ar at 15 eV on amorphous SiO₂, along the normal, aimed at a point 0.1 Å from the highest atom of the first element in the host's formula", "what_changes": "the surface's ending or coverage, and with it the atoms at the aim", "about": "These values are gathered from the members' own records, and the series may have further members that aren't given here. A pair of members is compared in the methods that have both. The methods disagree on it if two put it in opposite orders, each by more than any stated margin, and it's otherwise too close to tell if one is within that margin. Signs are counted likewise. A percentage is null where the mean size is within the margin. Agreement between methods doesn't show that they're right.", "quantities": [{"quantity": "the share of its energy that the projectile takes away, in %", "methods_and_checks": ["Each value is from one trajectory of a neutral atom into a slab at rest, by Born–Oppenheimer dynamics in VASP in the functional that is named. It hasn't been checked against measurements. The periodic cells are small, which can change what leaves and the damage. Such cells were tested against much larger ones with Ar, on a learned potential. Where either cell lost an atom off its top, both lost as many in about 70%. The counts of broken bonds differed by 28% of their mean. Bonds are judged by distance."], "members": [{"member": "a rearranged form of amorphous SiO₂ with F", "note": "In r²SCAN: The Ar is reflected, and keeps 1.71 eV (11.4% of its energy). Nothing else leaves within 310 fs. No bond is left broken or new. Its own record lists a doubt.", "r²SCAN": 11.4}, {"member": "amorphous SiO₂ with 1.4 free OH per nm²", "note": "In r²SCAN: The Ar is reflected, and keeps 2.55 eV (17.0% of its energy). Nothing else leaves within 181 fs. No bond is left broken or new. Its own record lists a doubt.", "r²SCAN": 17.0}, {"member": "amorphous SiO₂ with 4.1 Si–CH₃ per nm²", "note": "In r²SCAN: The Ar is reflected, and keeps 2.75 eV (18.3% of its energy). Nothing else leaves within 557 fs. No bond is left broken or new. Its own record lists a doubt.", "r²SCAN": 18.3}]}, {"quantity": "the projectile's greatest depth beneath the top layer of Si atoms, in Å", "methods_and_checks": ["Each value is from one trajectory of a neutral atom into a slab at rest, by Born–Oppenheimer dynamics in VASP in the functional that is named. It hasn't been checked against measurements. That layer's height is the one above which the slab at rest has about one such atom per 30 Å²."], "members": [{"member": "a rearranged form of amorphous SiO₂ with F", "note": "Its highest Si, which is bonded to 3 O and 1 F, lies 1.1 Å above that layer, and its highest atom of any kind 2.3 Å. Its own record lists a doubt.", "r²SCAN": -2.68}, {"member": "amorphous SiO₂ with 1.4 free OH per nm²", "note": "Its highest Si, which is bonded to 4 O, lies 0.7 Å above that layer, and its highest atom of any kind 1.8 Å. Its own record lists a doubt.", "r²SCAN": -2.24}, {"member": "amorphous SiO₂ with 4.1 Si–CH₃ per nm²", "note": "Its highest Si, which is bonded to 1 C and 3 O, lies 0.6 Å above that layer, and its highest atom of any kind 2.8 Å. Its own record lists a doubt.", "r²SCAN": -2.09}]}, {"quantity": "the greatest kinetic energy of any of the slab's atoms, in eV", "methods_and_checks": ["Each value is from one trajectory of a neutral atom into a slab at rest, by Born–Oppenheimer dynamics in VASP in the functional that is named. It hasn't been checked against measurements."], "members": [{"member": "a rearranged form of amorphous SiO₂ with F", "note": "Its own record lists a doubt.", "r²SCAN": 6.76}, {"member": "amorphous SiO₂ with 1.4 free OH per nm²", "note": "Its own record lists a doubt.", "r²SCAN": 3.73}, {"member": "amorphous SiO₂ with 4.1 Si–CH₃ per nm²", "note": "Its own record lists a doubt.", "r²SCAN": 2.32}]}, {"quantity": "the potential energy at the step with the greatest force on the projectile, in eV", "methods_and_checks": ["Single points in VASP on structures from one r²SCAN trajectory for each member, counted from the slab at rest and the projectile far away. All the methods share those structures, and what an impact leaves is partly chance, so their agreement doesn't make a jump between members a trend. No such energy has been checked against a measurement."], "members": [{"member": "a rearranged form of amorphous SiO₂ with F", "note": "Its own record lists a doubt.", "r²SCAN": 4.57, "r²SCAN+rVV10": 4.49, "PBEsol": 4.26, "RPBE": 4.86}, {"member": "amorphous SiO₂ with 1.4 free OH per nm²", "note": "Its own record lists a doubt.", "r²SCAN": 7.45, "r²SCAN+rVV10": 7.33, "PBEsol": 7.04, "RPBE": 7.96}, {"member": "amorphous SiO₂ with 4.1 Si–CH₃ per nm²", "note": "Its own record lists a doubt.", "r²SCAN": 8.31, "r²SCAN+rVV10": 8.16, "PBEsol": 7.85, "RPBE": 8.93}], "agreement": {"margin": 0.2, "all methods": {"on_each_member's_sign": {"agree": 3, "disagree": 0}, "on_each_pair's_order": {"agree": 3, "disagree": 0}}, "r²SCAN+rVV10 against r²SCAN": {"on_each_member's_sign": {"agree": 3, "disagree": 0}, "on_each_pair's_order": {"agree": 3, "disagree": 0}, "mean_difference": -0.117, "mean_absolute_difference_as_percent_of_the_mean_size": 1.7, "mean_absolute_difference_in_changes_between_members_as_percent_of_their_mean_size": 1.9}, "PBEsol against r²SCAN": {"on_each_member's_sign": {"agree": 3, "disagree": 0}, "on_each_pair's_order": {"agree": 3, "disagree": 0}, "mean_difference": -0.393, "mean_absolute_difference_as_percent_of_the_mean_size": 5.8, "mean_absolute_difference_in_changes_between_members_as_percent_of_their_mean_size": 4.0}, "RPBE against r²SCAN": {"on_each_member's_sign": {"agree": 3, "disagree": 0}, "on_each_pair's_order": {"agree": 3, "disagree": 0}, "mean_difference": 0.473, "mean_absolute_difference_as_percent_of_the_mean_size": 7.0, "mean_absolute_difference_in_changes_between_members_as_percent_of_their_mean_size": 8.8}}}]}